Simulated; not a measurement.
{"formula": "CaBi4Si3O13", "space_group": "P6_3", "property": "Bader charges", "method": {"name": "r²SCAN, with Bader's analysis of the density", "program": "our DFT code", "known_error": "In our tests on over 100 crystals, our DFT code's and VASP's mean charges of an element differed by 0.01 e in the median, and by about 0.3 e at most, in perchlorates, where our DFT code's match a calculation with all the electrons."}, "notes": ["Sites are numbered by element in the order of the structure's list, and are given only where an element's atoms differ by 0.05 e or more.", "A Bader charge is not an oxidation state: in a salt it's usually smaller, and in an alloy it also counts how the atoms share the space.", "Our own script averages the atoms' charges, and gives any maximum of the density on a bond between two like atoms of a non-metal or metalloid to those atoms.", "The values leave out spin–orbit coupling.", "The remaining notes are on the crystal's structure and ground state.", "With spin–orbit coupling a gap in r²SCAN is usually too narrow, so it needn't be nearer the real one than the gap without."], "caution": "The crystal's structure or ground state is in some doubt; see the notes after the results.", "structure": {"cell": {"a": 9.638, "c": 7.073}, "sites": [["Ca", "2b", "1/3", "2/3", -0.0031], ["Bi", "2b", "1/3", "2/3", 0.4762], ["Bi", "6c", 0.0167, 0.2409, 0.7284], ["Si", "6c", 0.0259, 0.6194, 0.7608], ["O", "2a", 0, 0, 0.1712], ["O", "6c", 0.0759, 0.7428, 0.9411], ["O", "6c", 0.0928, 0.7469, 0.5828], ["O", "6c", 0.1272, 0.5265, 0.7651], ["O", "6c", 0.1649, 0.5032, 0.2512]], "relaxed_in": "r²SCAN", "starting_structure": "a guess, made by putting other elements into another crystal's structure, and relaxing or resizing it with learned potentials"}, "values": {"mean_charges_e": {"Ca": 1.65, "Bi": 2.04, "Si": 3.3, "O": -1.51}, "charges_of_unlike_sites_e": {"O1": -1.27, "O2": -1.53, "O3": -1.5, "O4": -1.56, "O5": -1.55}, "mean_basin_volumes_Å3": {"Ca": 11.7, "Bi": 18.0, "Si": 2.8, "O": 14.8}}, "ground_state": {"method": "r²SCAN", "program": "our DFT code", "energy_above_hull_meV_per_atom": 9, "magnetic_order": "none"}, "notes_on_the_results": {"notes": ["The remaining notes are on the crystal's structure and ground state.", "The ground state's band edges weren't searched for again with spin–orbit coupling, so its gap with that may be too wide.", "Without spin–orbit coupling, a wide gap in r²SCAN of an oxide of Bi is typically within about 10% of the measured edge of absorption."]}, "run_times": {"this_property": ["Our DFT code, r²SCAN single point with Bader charges (42 atoms, 96 k-points): 36 s on 16 vCPUs (AMD EPYC)."]}}